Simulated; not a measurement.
{"subject": "Segregation of Sn to the Σ3 (111)[1-10] symmetric tilt boundary of W (bcc)", "series": ["Guests at the Σ3 (111)[1-10] symmetric tilt boundary of W (bcc), in which the guest changes", "Sn at the grain boundaries of W (bcc), in which the boundary changes", "Sn at the Σ3 (111)[1-10] symmetric tilt boundary of bcc metals, in which the host changes"], "method": "Plane-wave PAW r²SCAN, at a cutoff of 330 eV, with no spin–orbit coupling, zero-point energy or entropy. The periodic cell has 120 sites and one guest for every 0.70 nm² of the boundary, 9.0 Å from its images. Its size is fixed, and its second boundary, whose atoms are held, is 14.1 Å away. The learned potential PET-MAD proposed forms at the boundary from 16 starts. r²SCAN relaxed 5 of those forms, mostly the likeliest to be lowest. The perfect crystal, in a cell of 128 sites, was searched likewise. The starts had the guest both on sites and in holes, and an atom that it replaces goes to the perfect crystal. A guest beside a vacancy wasn't tried, and a large one may lie lower there. Relaxations ran to 0.015 eV/Å, looser than the program's default, on 6 k-points with a Gaussian smearing of 0.25 eV. Each energy is a single point on 30 k-points, at a smearing of 0.15 eV, with a search for lower electronic states, extrapolated to no smearing. In those the program solves a few k-points and interpolates to the rest, which isn't its default, and the search's trials take a coarser mesh. The other cells' meshes are about as dense. The other methods are such single points on r²SCAN's lowest structures, scaled to their own volume of W: PBEsol (330 eV, lengths × 0.9952) and RPBE (330 eV, lengths × 1.0091). Neighbours are an element's atoms up to 1.25 times as far as its nearest. A segregation energy is a form's energy less that of the guest's lowest form in the perfect crystal, so a negative one means that the boundary binds it. Whether the guest would dissolve or precipitate isn't tested.", "known_errors": "In our tests on 14 cases in metals, twice the area moved the lowest segregation energy by 0.04 eV on average (6% of the mean size, and at most 0.20 eV), and the change in the work of separation by 0.05 eV on average (5% of the mean size, and at most 0.39 eV). Harder searches on other potentials found a form over 0.05 eV lower, in the bulk or at the boundary, in none of 40 random cases, and on the faces in 1 of 40.", "lab_check": "This sort missed its lab check, of segregation energies in metals. Differences between guests' enthalpies in one metal were off by 0.43 eV, or 139% of their measured size. The median of three of our higher-energy boundaries stood for a polycrystal. Ours is the lowest site's energy at 0 K, while a measurement is made hot, and averages over many sites.", "clean_boundary": {"method": "r²SCAN", "crystal": "bcc", "sigma": 3, "disorientation_deg": 60.0, "energy_J_m2": 2.584, "excess_volume_A": 0.36, "work_of_separation_J_m2": 5.09, "roomiest_hole_radius_A": 2.16, "roomiest_hole_radius_in_the_bulk_A": 1.77, "repeat_in_coincidence_cells": 1, "found_by": "A search of 3,312 trials on interatomic potentials, ranked by the learned PET-MAD, varied the grains' slide, the boundary's number of atoms and its repeat, at the crystal's composition. r²SCAN relaxed the lowest candidates, and this is the lowest of those that ended soundly, or the simplest that ties with it. Another form lies within 3% of its energy."}, "in_the_perfect_crystal": [{"form": "in place of W", "r²SCAN": {"site_without_the_guest": {"neighbours": "14 W at a mean 2.92 Å", "Voronoi_volume_A3": 15.9}, "guest_to_neighbours_A": {"W": [2.81, 2.81, 2.81, 2.81, 2.81, 2.81, 2.81, 2.81, 3.16, 3.16, 3.16, 3.16, 3.16, 3.16]}, "guest_Voronoi_volume_A3": 16.7, "largest_move_of_the_host_A": 0.06, "guest_Bader_charge_e": -0.04}}], "at_the_boundary": [{"form": "in place of W, on the plane (the roomiest site)", "such_places_per_nm2": 5.75, "r²SCAN": {"site_without_the_guest": {"neighbours": "14 W at a mean 3.05 Å", "Voronoi_volume_A3": 19.1}, "guest_to_neighbours_A": {"W": [2.92, 2.92, 2.93, 2.93, 2.93, 2.93, 2.93, 2.93, 3.28, 3.28, 3.28, 3.28, 3.28, 3.28]}, "guest_Voronoi_volume_A3": 19.8, "largest_move_of_the_host_A": 0.06, "guest_Bader_charge_e": 0.01, "segregation_energy_eV": -1.68}}, {"form": "in place of W, 2.0 Å from the plane", "such_places_per_nm2": 11.5, "r²SCAN": {"site_without_the_guest": {"neighbours": "13 W at a mean 2.96 Å", "Voronoi_volume_A3": 17.4}, "guest_off_that_site_A": 0.34, "guest_to_neighbours_A": {"W": [2.73, 2.73, 2.73, 2.9, 2.9, 2.9, 3.1, 3.1, 3.1, 3.11, 3.38, 3.38, 3.38]}, "guest_Voronoi_volume_A3": 18.7, "largest_move_of_the_host_A": 0.11, "guest_Bader_charge_e": -0.03, "segregation_energy_eV": -1.12}}, {"form": "in place of W, 1.2 Å from the plane (the tightest site)", "such_places_per_nm2": 11.5, "r²SCAN": {"site_without_the_guest": {"neighbours": "11 W at a mean 2.82 Å", "Voronoi_volume_A3": 16.0}, "guest_to_neighbours_A": {"W": [2.54, 2.66, 2.77, 2.77, 2.77, 2.96, 2.96, 2.97, 3.03, 3.03, 3.03]}, "guest_Voronoi_volume_A3": 17.0, "largest_move_of_the_host_A": 0.09, "guest_Bader_charge_e": -0.32, "segregation_energy_eV": -0.67}}, {"form": "in place of W, 2.9 Å from the plane", "such_places_per_nm2": 11.5, "r²SCAN": {"site_without_the_guest": {"neighbours": "14 W at a mean 2.92 Å", "Voronoi_volume_A3": 16.1}, "guest_to_neighbours_A": {"W": [2.8, 2.8, 2.8, 2.85, 2.85, 2.85, 2.86, 2.88, 3.01, 3.01, 3.01, 3.21, 3.21, 3.21]}, "guest_Voronoi_volume_A3": 16.8, "largest_move_of_the_host_A": 0.08, "guest_Bader_charge_e": 0.01, "segregation_energy_eV": -0.21}}], "lowest_form": {"segregation_energy_eV": {"r²SCAN": -1.68, "PBEsol": -1.51, "RPBE": -1.54}, "agreement": "The methods agree on the sign. In r²SCAN, PBEsol and RPBE the boundary binds the guest. They span 0.17 eV, or 10% of the largest."}, "cohesion": {"method": "The cell is parted at the weakest cut that was found for the clean boundary (others may be as weak) by 13 Å of vacuum, with a dipole correction, and relaxed. The change in the work of separation is the guest's energy on the faces less that in its lowest form at the boundary (Rice and Wang's measure), so a positive one strengthens it and a negative one embrittles it. This is ideal brittle parting, with no plasticity, and it matters only as far as the guest gathers there. r²SCAN relaxed 3 of the potential's forms on the faces.", "lab_check": "This sort passed its lab check, of the sign of a guest's effect on cohesion in metals. Most of those measurements are loose, and the size of the change is unchecked.", "with_the_guest_in_its_lowest_form_on_or_just_under_either_face": {"form": "added, 1.3 Å beyond the outermost plane of a face", "r²SCAN": {"guest_to_neighbours_A": {"W": [2.89, 2.91, 2.91, 2.91, 3.21, 3.21, 3.21]}, "largest_move_of_the_host_A": 0.18, "guest_Bader_charge_e": -0.18, "change_in_work_function_eV": 0.16, "segregation_energy_eV": -3.65}, "change_in_work_of_separation_eV_per_guest": {"r²SCAN": -1.97, "PBEsol": -1.93, "RPBE": -1.94}, "at_this_coverage": {"r²SCAN": {"J_m2": -0.45, "percent_of_the_clean_work": -8.9}}, "agreement": "The methods agree on the sign. In r²SCAN, PBEsol and RPBE it lowers the work of separation of the boundary. They span 0.04 eV, or 2% of the largest."}, "with_the_guest_left_where_that_cut_finds_it": {"form": "in place of W, 0.5 Å beyond the outermost plane of a face", "r²SCAN": {"site_without_the_guest": {"neighbours": "7 W at a mean 2.77 Å"}, "guest_off_that_site_A": 0.45, "guest_to_neighbours_A": {"W": [2.89, 2.89, 2.89, 2.94, 3.21, 3.21, 3.21]}, "largest_move_of_the_host_A": 0.1, "guest_Bader_charge_e": -0.07, "change_in_work_function_eV": 0.03, "segregation_energy_eV": -3.49}, "change_in_work_of_separation_eV_per_guest": {"r²SCAN": -1.81, "PBEsol": -1.86, "RPBE": -1.84}, "at_this_coverage": {"r²SCAN": {"J_m2": -0.42, "percent_of_the_clean_work": -8.2}}, "agreement": "The methods agree on the sign. In r²SCAN, PBEsol and RPBE it lowers the work of this parting, which isn't the easiest. They span 0.05 eV, or 3% of the largest."}}, "structure": {"about": "The lowest form at the boundary, relaxed in r²SCAN, in Å, from the guest outwards. The boundary is normal to z.", "cell": [[8.963, 0.0, 0.0], [4.482, 7.762, 0.0], [0.0, 0.0, 28.16]], "atoms": "Sn 0.00 0.00 0.00; W 0.00 0.00 -2.92; W 0.00 0.00 2.92; W -2.28 1.32 -1.27; W 0.00 -2.64 1.27; W 2.28 1.32 1.27; W 0.00 -2.64 -1.27; W 2.29 1.32 -1.27; W -2.29 1.32 1.27; W 2.24 -1.29 2.01; W -2.24 -1.29 -2.01; W 0.00 2.59 -2.01; W 0.00 2.59 2.01; W -2.25 -1.29 2.01; W 2.25 -1.30 -2.01; W -2.27 -3.86 0.00; W -4.48 -0.04 0.00; W 0.00 -2.60 3.88; W 0.00 -2.60 -3.88; W -2.25 1.30 -3.88; W 2.25 1.30 3.88; W 2.25 1.30 -3.88; W -2.25 1.30 3.88; W -4.48 -2.59 -1.25; W -4.48 -2.59 1.25; W -4.48 -0.01 -2.92; W -2.25 -3.88 -2.92; W -2.25 -3.88 2.92; W -4.48 -0.01 2.92; W 2.24 -1.29 4.76; W -2.24 -1.29 -4.76; W -2.24 -1.29 4.76; W 2.24 -1.29 -4.76; W 0.00 2.59 -4.76; W 0.00 2.59 4.76; W 4.48 2.59 2.01; W 4.48 2.59 -2.01; W 0.00 0.00 -5.67; W 0.00 0.00 5.67; W -4.48 -2.59 -3.86; W -4.48 -2.59 3.86; W 4.48 2.59 4.76; W 4.48 2.59 -4.76; W 0.00 -2.59 6.60; W 0.00 -2.59 -6.60; W -2.24 1.30 -6.60; W 2.24 1.30 6.60; W 2.24 1.30 -6.60; W -2.24 1.30 6.60; W 2.24 -3.88 5.67; W -2.24 -3.88 -5.67; W -2.24 -3.88 5.67; W -4.48 0.00 -5.67; W 4.48 0.00 5.67; W -6.69 -3.86 0.00; W -2.24 -1.29 -7.50; W 2.24 -1.29 7.50; W 2.24 -1.29 -7.50; W -2.24 -1.29 7.50; W 0.00 2.59 -7.50; W 0.00 2.59 7.50; W -6.71 -3.88 -2.92; W -6.72 -3.88 2.92; W -4.48 -2.58 -6.59; W -4.48 -2.58 6.59; W 0.00 0.00 -8.43; W 0.00 0.00 8.43; W 4.48 2.59 7.50; W 4.48 2.59 -7.50; W 2.24 -3.88 8.43; W -2.24 -3.88 -8.43; W -4.48 0.00 -8.43; W -2.24 -3.88 8.43; W 4.48 0.00 8.43; W -6.72 -3.88 -5.67; W 0.00 -2.59 -9.34; W 0.00 -2.59 9.34; W -2.24 1.30 -9.34; W 2.24 1.30 9.34; W 2.24 1.30 -9.34; W -2.24 1.30 9.34; W -2.24 -1.29 -10.22; W 2.24 -1.29 10.22; W 2.24 -1.29 -10.22; W -2.24 -1.29 10.22; W 0.00 2.59 -10.22; W 0.00 2.59 10.22; W -4.48 -2.58 -9.34; W -4.48 -2.58 9.34; W 0.00 0.00 -11.18; W 0.00 0.00 11.18; W -6.72 -3.88 -8.43; W 4.48 2.59 10.22; W 4.48 2.59 -10.22; W 2.24 -3.88 -11.18; W -2.24 -3.88 11.18; W 2.24 -3.88 11.18; W -2.24 -3.88 -11.18; W 4.48 0.00 11.18; W 4.48 0.00 -11.18; W 0.00 -2.58 -12.08; W 0.00 -2.58 12.08; W 2.24 1.30 -12.08; W -2.24 1.30 -12.08; W 2.24 1.30 12.08; W -2.24 1.30 12.08; W 2.24 -1.29 -12.84; W -2.24 -1.29 -12.84; W 2.24 -1.29 12.84; W -2.24 -1.29 12.84; W 0.00 2.59 -12.84; W 0.00 2.59 12.84; W -4.48 -2.58 -12.08; W -4.48 -2.58 12.08; W 4.48 2.59 -12.84; W 4.48 2.59 12.84; W 0.00 0.01 -14.08; W 2.24 -3.88 -14.08; W -2.24 -3.88 -14.08; W 4.48 0.01 -14.08"}, "run_times": ["relaxations with the learned potential PET-MAD, which propose the guest's sites, 3 runs (120 to 128 atoms): 72 to 101 s each on 16 vCPUs (AMD EPYC).", "r²SCAN relaxation, 18 runs (120 to 129 atoms): 111 to 995 s each on 8 vCPUs (AMD EPYC, AMD EPYC 9755, Intel Xeon, Intel Xeon Platinum 8488C).", "r²SCAN single point, with a search for lower electronic states, in the DFT code, 2 runs (120 to 128 atoms): 31 to 37 s each on one H200.", "r²SCAN single point, with a search for lower electronic states, in the DFT code, 5 runs (120 to 128 atoms): 403 to 1,252 s each on 16 vCPUs (AMD EPYC 9755, Intel Xeon, Intel Xeon 6975P-C).", "PBEsol stresses of the perfect crystal, for its lattice, in the DFT code (1 atoms): 4 s on 16 vCPUs (AMD EPYC).", "PBEsol single point, with a search for lower electronic states, in the DFT code, 2 runs (120 to 128 atoms): 125 to 364 s each on 16 vCPUs (AMD EPYC).", "PBEsol single point, with a search for lower electronic states, in the DFT code (128 atoms): 14 s on one H200.", "RPBE stresses of the perfect crystal, for its lattice, in the DFT code (1 atoms): 5 s on 16 vCPUs (AMD EPYC).", "RPBE single point, with a search for lower electronic states, in the DFT code, 2 runs (120 to 128 atoms): 147 to 568 s each on 16 vCPUs (AMD EPYC, Intel Xeon).", "RPBE single point, with a search for lower electronic states, in the DFT code, 2 runs (120 to 128 atoms): 12 to 26 s each on one H200.", "PBEsol single point, with a search for lower electronic states, in the DFT code, 4 runs (120 to 121 atoms): 21 to 34 s each on one H100.", "RPBE single point, with a search for lower electronic states, in the DFT code, 3 runs (120 to 121 atoms): 22 to 34 s each on one H100.", "r²SCAN single point, with a search for lower electronic states, in the DFT code, 3 runs (120 to 121 atoms): 53 to 64 s each on one H100."]}